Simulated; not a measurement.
{"series": "Wet etching by F⁻, with 3 further water molecules: MF₃–OM(OH)₃", "what_changes": "the element M", "about": "These values are gathered from the members' own records, and the series may have further members that aren't given here. A pair of members is compared in the methods that have both. The methods disagree on it if two put it in opposite orders, each by more than any stated margin, and it's otherwise too close to tell if one is within that margin. Signs are counted likewise. A percentage is null where the mean size is within the margin. Agreement between methods doesn't show that they're right.", "quantities": [{"quantity": "the free-energy barrier at 25 °C, in kJ/mol, as the largest rise from the separate reactants, their complex or an intermediate", "methods_and_checks": ["Each cluster is a free molecule, whose name gives the bond that breaks after a dash, or as atoms 1 and 2 of its SMILES, and one step's rate isn't a film's etch rate. The functionals' values are def2-TZVPD single points by PySCF 2.15.1, in SMD water unless another continuum is named, on B3LYP-D4's structures, which a learned potential proposed, and with B3LYP-D4's vibrations. Any CCSD(T) is Psi4 1.11's DLPNO, with MP2's correction to the basis limit and ωB97M-V's solvation. The separate reactants are the cluster alone, and the etchant with its waters, each at 1 mol/L but for water, which is pure. Every method's barrier is along the path whose top is the lowest found by ωB97M-V, though it may start from a minimum beside that path, and every method's highest free energy is on that same path, which needn't be the lowest by the other methods. These calculations missed their check against measurements. ωB97M-V's barriers are 13 kJ/mol (17%) off on average for molecules in water, and order 49 of 53 clearly different pairs rightly, but its differences are about as far off as the measured ones are large. Against films' etch rates it's 27 kJ/mol (30%) off for Si, Ge and their compounds, and 44 (54%) too low for metals' oxides. It orders only 24 of 35 clear pairs of films rightly, and wrongly makes nitride faster than silica in dilute HF, and Ge slower than Si in H₂O₂.", {"for": ["SnF₃–OSn(OH)₃", "TiF₃–OTi(OH)₃", "ZrF₃–OZr(OH)₃", "HfF₃–OHf(OH)₃"], "about": "A metal starts with at most four neighbours here, fewer than it has in many solids, and so may react far more easily than its film. Its levels include its uptake of water, which is taken to be fast, so they aren't like for like with a nonmetal's. It can take up only the case's own few waters, which it shares with any second metal, so it may still have too few."}], "members": [{"member": "SiF₃–OSi(OH)₃", "note": "Associative.", "ωB97M-V": 42.2, "PBE0-D3(BJ)": 42.9, "r²SCAN-D4": 31.6, "LC-ωPBE-D3(BJ)": 37.9, "CCSD(T)": 57.0, "ωB97M-V in C-PCM": 49.3}, {"member": "GeF₃–OGe(OH)₃", "note": "Associative.", "ωB97M-V": 36.5, "PBE0-D3(BJ)": 32.7, "r²SCAN-D4": 36.8, "LC-ωPBE-D3(BJ)": 36.5, "ωB97M-V in C-PCM": 41.3}, {"member": "SnF₃–OSn(OH)₃", "note": "Binding first. Its record lists a doubt.", "ωB97M-V": 79.5, "PBE0-D3(BJ)": 75.9, "r²SCAN-D4": 81.7, "LC-ωPBE-D3(BJ)": 81.0, "ωB97M-V in C-PCM": 88.6}, {"member": "TiF₃–OTi(OH)₃", "note": "Binding first.", "ωB97M-V": 60.6, "PBE0-D3(BJ)": 36.8, "r²SCAN-D4": 48.9, "LC-ωPBE-D3(BJ)": 48.0, "ωB97M-V in C-PCM": 64.4}, {"member": "ZrF₃–OZr(OH)₃", "note": "Binding first.", "ωB97M-V": 69.2, "PBE0-D3(BJ)": 62.8, "r²SCAN-D4": 64.2, "LC-ωPBE-D3(BJ)": 69.9, "ωB97M-V in C-PCM": 81.3}, {"member": "HfF₃–OHf(OH)₃", "note": "Binding first.", "ωB97M-V": 71.9, "PBE0-D3(BJ)": 65.8, "r²SCAN-D4": 67.5, "LC-ωPBE-D3(BJ)": 72.7, "ωB97M-V in C-PCM": 81.3}], "agreement": {"margin": 4.0, "all methods": {"on_each_member's_sign": {"agree": 6, "disagree": 0}, "on_each_pair's_order": {"agree": 12, "disagree": 2, "too_close_to_tell": 1}}, "PBE0-D3(BJ) against ωB97M-V": {"on_each_member's_sign": {"agree": 6, "disagree": 0}, "on_each_pair's_order": {"agree": 13, "disagree": 1, "too_close_to_tell": 1}, "mean_difference": -7.17, "mean_absolute_difference_as_percent_of_the_mean_size": 12.3, "mean_absolute_difference_in_changes_between_members_as_percent_of_their_mean_size": 42.6}, "r²SCAN-D4 against ωB97M-V": {"on_each_member's_sign": {"agree": 6, "disagree": 0}, "on_each_pair's_order": {"agree": 13, "disagree": 1, "too_close_to_tell": 1}, "mean_difference": -4.87, "mean_absolute_difference_as_percent_of_the_mean_size": 9.5, "mean_absolute_difference_in_changes_between_members_as_percent_of_their_mean_size": 32.9}, "LC-ωPBE-D3(BJ) against ωB97M-V": {"on_each_member's_sign": {"agree": 6, "disagree": 0}, "on_each_pair's_order": {"agree": 13, "disagree": 0, "too_close_to_tell": 2}, "mean_difference": -2.32, "mean_absolute_difference_as_percent_of_the_mean_size": 5.5, "mean_absolute_difference_in_changes_between_members_as_percent_of_their_mean_size": 27.7}, "ωB97M-V in C-PCM against ωB97M-V": {"on_each_member's_sign": {"agree": 6, "disagree": 0}, "on_each_pair's_order": {"agree": 14, "disagree": 0, "too_close_to_tell": 1}, "mean_difference": 7.72, "mean_absolute_difference_as_percent_of_the_mean_size": 12.9, "mean_absolute_difference_in_changes_between_members_as_percent_of_their_mean_size": 18.3}}}, {"quantity": "the path's highest free energy above the separate reactants at 25 °C, in kJ/mol", "methods_and_checks": ["Each cluster is a free molecule, whose name gives the bond that breaks after a dash, or as atoms 1 and 2 of its SMILES, and one step's rate isn't a film's etch rate. The functionals' values are def2-TZVPD single points by PySCF 2.15.1, in SMD water unless another continuum is named, on B3LYP-D4's structures, which a learned potential proposed, and with B3LYP-D4's vibrations. Any CCSD(T) is Psi4 1.11's DLPNO, with MP2's correction to the basis limit and ωB97M-V's solvation. The separate reactants are the cluster alone, and the etchant with its waters, each at 1 mol/L but for water, which is pure. Every method's barrier is along the path whose top is the lowest found by ωB97M-V, though it may start from a minimum beside that path, and every method's highest free energy is on that same path, which needn't be the lowest by the other methods. These calculations missed their check against measurements. ωB97M-V's barriers are 13 kJ/mol (17%) off on average for molecules in water, and order 49 of 53 clearly different pairs rightly, but its differences are about as far off as the measured ones are large. Against films' etch rates it's 27 kJ/mol (30%) off for Si, Ge and their compounds, and 44 (54%) too low for metals' oxides. It orders only 24 of 35 clear pairs of films rightly, and wrongly makes nitride faster than silica in dilute HF, and Ge slower than Si in H₂O₂.", {"for": ["SnF₃–OSn(OH)₃", "TiF₃–OTi(OH)₃", "ZrF₃–OZr(OH)₃", "HfF₃–OHf(OH)₃"], "about": "A metal starts with at most four neighbours here, fewer than it has in many solids, and so may react far more easily than its film. Its levels include its uptake of water, which is taken to be fast, so they aren't like for like with a nonmetal's. It can take up only the case's own few waters, which it shares with any second metal, so it may still have too few."}], "members": [{"member": "SiF₃–OSi(OH)₃", "ωB97M-V": 9.0, "PBE0-D3(BJ)": 4.9, "r²SCAN-D4": -1.7, "LC-ωPBE-D3(BJ)": 11.7, "CCSD(T)": 20.3, "ωB97M-V in C-PCM": 6.2}, {"member": "GeF₃–OGe(OH)₃", "ωB97M-V": 15.3, "PBE0-D3(BJ)": 9.7, "r²SCAN-D4": 2.8, "LC-ωPBE-D3(BJ)": 20.9, "ωB97M-V in C-PCM": 9.8}, {"member": "SnF₃–OSn(OH)₃", "ωB97M-V": -119.8, "PBE0-D3(BJ)": -103.9, "r²SCAN-D4": -133.1, "LC-ωPBE-D3(BJ)": -110.3, "ωB97M-V in C-PCM": -145.3}, {"member": "TiF₃–OTi(OH)₃", "ωB97M-V": -14.1, "PBE0-D3(BJ)": -2.3, "r²SCAN-D4": -27.3, "LC-ωPBE-D3(BJ)": 1.3, "ωB97M-V in C-PCM": -32.7}, {"member": "ZrF₃–OZr(OH)₃", "ωB97M-V": -58.2, "PBE0-D3(BJ)": -34.3, "r²SCAN-D4": -57.6, "LC-ωPBE-D3(BJ)": -48.5}, {"member": "HfF₃–OHf(OH)₃", "ωB97M-V": -77.7, "PBE0-D3(BJ)": -52.6, "r²SCAN-D4": -74.5, "LC-ωPBE-D3(BJ)": -68.8, "ωB97M-V in C-PCM": -123.9}]}]}